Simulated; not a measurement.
{"formula": "Sc4Ir3Pd", "space_group": "P4/mmm", "property": "orbital make-up of the electronic states", "method": {"name": "r²SCAN, with Löwdin's projections of the states", "program": "our DFT code", "known_error": "In our tests on 61 crystals, our DFT code and VASP agreed within 0.05 eV on a centre and 1 point on a share nine times in ten, but another choice of orbitals often changes a share by 10 to 60% of itself, and typically moves a centre by 0.1 eV, or by 0.3 for an early metal's d and 0.7 for a metal's p."}, "notes": ["Our DFT code projects the states on free atoms' orbitals, made orthogonal by Löwdin's method, and our own script averages over energy, so counts and shares are approximate.", "A shell's centre is the mean energy of the middle 80% of its filled states, over all its element's atoms, and its marks are the means around their 10% and 90% points. Its count includes its share of the bonds, so a formally empty shell has one too.", "Energies are from the Fermi level, and states are counted down to −12 eV, or −17 for Sc 3d. A shell may have gaps between its marks, so its centre is a mean and needn't be a level. Weight in a distant band can pull a mark far out, and the centre too.", "Densities of states are of both spins, and are converged to about 5%, except beside narrow peaks and in dips. Those at the Fermi level are averaged over about 0.1 eV, so beside a steep edge they take in its tail.", "The rest of the states lies in shells that aren't named, such as most elements' outer s, or in no orbital, as between the atoms. Most metals' empty p shells aren't projected on, so their neighbours' counts and shares take in part of that weight.", "The d shell of Sc is wide enough to take in part of the neighbours' states, so its weight in the filled states and at the Fermi level can be too high.", "These states are calculated without spin–orbit coupling, which would split Ir 5d."], "values": {"filled_shells": {"Sc 3d": {"electrons_per_atom": 1.8, "centre_eV": -2.9, "lower_mark_eV": -4.8, "upper_mark_eV": -0.7}, "Ir 5d": {"electrons_per_atom": 8.1, "centre_eV": -3.07, "lower_mark_eV": -4.5, "upper_mark_eV": -1.7}, "Pd 4d": {"electrons_per_atom": 9.3, "centre_eV": -3.65, "lower_mark_eV": -4.6, "upper_mark_eV": -2.4}}, "states_at_the_fermi_level_per_eV_per_atom": 0.3, "mean_states_per_eV_per_atom_in_ranges_from_the_fermi_level": {"−1.5 to 0 eV": 0.38, "−0.3 to 0 eV": 0.3, "0 to 0.3 eV": 0.35, "0 to 1.5 eV": 0.73}, "shares_at_the_fermi_level_percent": {"Sc 3d": 42, "Ir 5d": 19, "Pd 4d": 7, "the rest": 32}, "states_at_the_fermi_level_per_eV_per_atom_of_its_element": {"Sc 3d": 0.25, "Ir 5d": 0.15, "Pd 4d": 0.16}}, "structure": {"cell": {"a": 3.157, "c": 13.561}, "sites": [["Sc", "2g", 0, 0, 0.1222], ["Sc", "2g", 0, 0, 0.3677], ["Ir", "1c", 0.5, 0.5, 0], ["Ir", "2h", 0.5, 0.5, 0.2474], ["Pd", "1d", 0.5, 0.5, 0.5]], "relaxed_in": "r²SCAN", "starting_structure": "a guess, made by putting other elements into another crystal's structure, and relaxing or resizing it with learned potentials"}, "ground_state": {"method": "r²SCAN", "program": "our DFT code", "energy_above_hull_meV_per_atom": 5, "magnetic_order": "none"}, "notes_on_the_results": {"notes": ["Within 1.5 eV of the Fermi level the density of states, per eV and atom and averaged over about 0.1 eV, is highest (1.20) at +1.40 eV. Within 1.5 eV of the Fermi level it is lowest (0.27) at −0.40 eV."]}, "run_times": {"this_property": ["Our DFT code, r²SCAN single point with density of states (8 atoms, 363 k-points, 2,205-point k-mesh for the density of states): 9 s on 16 vCPUs (AMD EPYC)."]}}